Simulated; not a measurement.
{"series": "Local modes of N on a site of S paired with another defect, in bulk 2H-MoS₂", "what_changes": "the partner, with the pair's charge", "about": "These values are gathered from the members' own records, and the series may have further members that aren't given here. A pair of members is compared in the methods that have both. The methods disagree on it if two put it in opposite orders, each by more than any stated margin, and it's otherwise too close to tell if one is within that margin. Signs are counted likewise. A percentage is null where the mean size is within the margin. Agreement between methods doesn't show that they're right.", "quantities": [{"quantity": "the harmonic wavenumber of the highest local vibrational mode of the defect's light atoms and their neighbours, in cm⁻¹", "methods_and_checks": ["Plane-wave PAW DFT in VASP, by finite displacements, in cells of 64 to 224 sites. Each method relaxes the defect itself, on one fixed lattice. A mode counts as local only outside the host's phonon bands, so a defect with none may still vibrate faster than one whose mode lies in a gap between them. Another method's value is for the mode that is highest in r²SCAN, though it may not be that method's own highest. It's r²SCAN's value times their ratio, which may be from a smaller cell or fewer k-points. A small v is a vacancy. For modes of heavier atoms, r²SCAN passed a check against 45 measured lines in semiconductors, with none in an oxide. It found no mode for one. Its harmonic values of the rest were 2.0% off on average and 9% at worst, and its changes between defects in one host were 8% off, with the right sign in 269 of the 270 that were over 3%. HSE06 was about 2% off, and PBEsol and RPBE 3 to 4% too low."], "members": [{"member": "N_S–v_S(+1)", "note": "In r²SCAN it lies 48% above the host's phonon bands. The light atom with the largest share is N (92%), which is nearest to Mo at 1.93 Å and Mo at 1.93 Å. Its form may be metastable in r²SCAN.", "r²SCAN": 705.0, "HSE06": 716.0, "PBEsol": 692.0, "RPBE": 684.0}, {"member": "N_S–v_S(-1)", "note": "In r²SCAN it lies 38% above the host's phonon bands. The light atom with the largest share is N (93%), which is nearest to Mo at 1.94 Å and Mo at 1.94 Å.", "r²SCAN": 657.0, "HSE06": 649.0, "PBEsol": 658.0, "RPBE": 648.0}, {"member": "N_S–v_S(0)", "note": "In r²SCAN it lies 45% above the host's phonon bands. The light atom with the largest share is N (93%), which is nearest to Mo at 1.93 Å and Mo at 1.93 Å.", "r²SCAN": 691.0, "HSE06": 703.0, "PBEsol": 681.0, "RPBE": 672.0}, {"member": "N_S–N_S(0)", "note": "In r²SCAN it lies 60% above the host's phonon bands. The light atom with the largest share is N (48%), which is nearest to N at 1.52 Å and Mo at 2.03 Å. Its form may be metastable in r²SCAN.", "r²SCAN": 761.0, "HSE06": 833.0, "PBEsol": 789.0, "RPBE": 731.0}, {"member": "N_S–O_S(-1)", "note": "In r²SCAN it lies 46% above the host's phonon bands. The light atom with the largest share is N (56%), which is nearest to Mo at 2.02 Å and Mo at 2.02 Å.", "r²SCAN": 696.0, "HSE06": 713.0, "PBEsol": 683.0, "RPBE": 666.0}, {"member": "F_S–N_S(-1)", "note": "In r²SCAN it lies 25% above the host's phonon bands. The light atom with the largest share is N (92%), which is nearest to Mo at 1.96 Å and Mo at 1.98 Å.", "r²SCAN": 595.0, "HSE06": 596.0, "PBEsol": 592.0, "RPBE": 583.0}, {"member": "F_S–N_S(0)", "note": "In r²SCAN it lies 29% above the host's phonon bands. The light atom with the largest share is N (80%), which is nearest to Mo at 1.97 Å and Mo at 1.97 Å.", "r²SCAN": 614.0, "HSE06": 622.0, "PBEsol": 606.0, "RPBE": 585.0}, {"member": "N_S–P_S(0)", "note": "In r²SCAN it lies 38% above the host's phonon bands. The light atom with the largest share is N (90%), which is nearest to Mo at 2.00 Å and P at 2.00 Å. Its form may be metastable in r²SCAN.", "r²SCAN": 656.0, "HSE06": 665.0, "PBEsol": 647.0, "RPBE": 639.0}, {"member": "Cl_S–N_S(-1)", "note": "In r²SCAN it lies 26% above the host's phonon bands. The light atom with the largest share is N (93%), which is nearest to Mo at 1.96 Å and Mo at 2.00 Å.", "r²SCAN": 601.0, "HSE06": 600.0, "PBEsol": 596.0, "RPBE": 583.0}, {"member": "Cl_S–N_S(0)", "note": "In r²SCAN it lies 24% above the host's phonon bands. The light atom with the largest share is N (92%), which is nearest to Mo at 1.99 Å and Mo at 1.99 Å.", "r²SCAN": 590.0, "HSE06": 592.0, "PBEsol": 585.0, "RPBE": 574.0}, {"member": "N_S–Ti_Mo(-1)", "note": "In r²SCAN it lies 31% above the host's phonon bands. The light atom with the largest share is N (89%), which is nearest to Ti at 1.96 Å and Mo at 1.98 Å.", "r²SCAN": 623.0, "HSE06": 635.0, "PBEsol": 612.0, "RPBE": 604.0}, {"member": "N_S–Se_S(0)", "note": "In r²SCAN it lies 26% above the host's phonon bands. The light atom with the largest share is N (87%), which is nearest to Mo at 2.00 Å and Mo at 2.00 Å.", "r²SCAN": 599.0, "HSE06": 614.0, "PBEsol": 585.0, "RPBE": 578.0}, {"member": "N_S–Nb_Mo(-1)", "note": "In r²SCAN it lies 26% above the host's phonon bands. The light atom with the largest share is N (87%), which is nearest to Mo at 2.00 Å and Mo at 2.01 Å.", "r²SCAN": 601.0, "HSE06": 612.0, "PBEsol": 587.0, "RPBE": 581.0}, {"member": "N_S–Nb_Mo(0)", "note": "In r²SCAN it lies 28% above the host's phonon bands. The light atom with the largest share is N (87%), which is nearest to Mo at 1.99 Å and Mo at 1.99 Å.", "r²SCAN": 610.0, "HSE06": 625.0, "PBEsol": 598.0, "RPBE": 591.0}, {"member": "N_S–Ta_Mo(-1)", "note": "In r²SCAN it lies 27% above the host's phonon bands. The light atom with the largest share is N (91%), which is nearest to Mo at 2.01 Å and Mo at 2.01 Å.", "r²SCAN": 606.0, "HSE06": 614.0, "PBEsol": 593.0, "RPBE": 586.0}, {"member": "N_S–Ta_Mo(0)", "note": "In r²SCAN it lies 29% above the host's phonon bands. The light atom with the largest share is N (93%), which is nearest to Mo at 1.99 Å and Mo at 2.00 Å.", "r²SCAN": 616.0, "HSE06": 623.0, "PBEsol": 607.0, "RPBE": 599.0}, {"member": "N_S–W_Mo(-1)", "note": "In r²SCAN it lies 26% above the host's phonon bands. The light atom with the largest share is N (91%), which is nearest to W at 2.00 Å and Mo at 2.03 Å.", "r²SCAN": 601.0, "HSE06": 609.0, "PBEsol": 590.0, "RPBE": 581.0}, {"member": "N_S–W_Mo(0)", "note": "In r²SCAN it lies 28% above the host's phonon bands. The light atom with the largest share is N (91%), which is nearest to W at 1.99 Å and Mo at 2.02 Å.", "r²SCAN": 611.0, "HSE06": 622.0, "PBEsol": 599.0, "RPBE": 591.0}, {"member": "N_S–Re_Mo(0)", "note": "In r²SCAN it lies 24% above the host's phonon bands. The light atom with the largest share is N (89%), which is nearest to Re at 2.01 Å and Mo at 2.03 Å.", "r²SCAN": 588.0, "HSE06": 598.0, "PBEsol": 579.0, "RPBE": 569.0}], "agreement": {"margin": 10.0, "all methods": {"on_each_member's_sign": {"agree": 19, "disagree": 0}, "on_each_pair's_order": {"agree": 114, "disagree": 2, "too_close_to_tell": 55}}, "HSE06 against r²SCAN": {"on_each_member's_sign": {"agree": 19, "disagree": 0}, "on_each_pair's_order": {"agree": 125, "disagree": 0, "too_close_to_tell": 46}, "mean_difference": 11.6, "mean_absolute_difference_as_percent_of_the_mean_size": 2.0, "mean_absolute_difference_in_changes_between_members_as_percent_of_their_mean_size": 25.4}, "PBEsol against r²SCAN": {"on_each_member's_sign": {"agree": 19, "disagree": 0}, "on_each_pair's_order": {"agree": 123, "disagree": 0, "too_close_to_tell": 48}, "mean_difference": -7.47, "mean_absolute_difference_as_percent_of_the_mean_size": 1.7, "mean_absolute_difference_in_changes_between_members_as_percent_of_their_mean_size": 15.9}, "RPBE against r²SCAN": {"on_each_member's_sign": {"agree": 19, "disagree": 0}, "on_each_pair's_order": {"agree": 120, "disagree": 0, "too_close_to_tell": 51}, "mean_difference": -19.8, "mean_absolute_difference_as_percent_of_the_mean_size": 3.1, "mean_absolute_difference_in_changes_between_members_as_percent_of_their_mean_size": 11.1}}}]}